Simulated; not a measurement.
{"capacitor": "A film of monoclinic (P2₁/c) Hf₀.₅Zr₀.₅O₂ (001), 8 cation planes thick, at the polar bulk's lattice, between Ni(001) electrodes", "model": "It's a periodic stack at 0 K, which starts as one domain with abrupt, coherent interfaces, though the search may move their outermost anions. One slab of the electrode joins the film's top to the next image's bottom, which shorts the capacitor. The cell's area is 52.8 Å², each plane has 4 of the film's cations, and the electrodes are strained onto it. The alloy is one ordered arrangement, with the same composition in every layer, so its gap can differ from a random alloy's. Below, the bulk is a crystal that is held at the film's lattice in the plane, and relaxed across it. Unless a change is named, the film starts stoichiometric, with each face ending in half of a plane of O, one for each outermost cation. Its twofold axis lies in the plane, along the polar bulk's long axis, and is listed first. Polarisation is counted from the cubic fluorite's, with every O kept between its two planes of cations.", "method": "Plane-wave PAW DFT in VASP 6.6.1 at 520 eV, with 4 irreducible k-points, Gaussian smearing of 0.15 eV and collinear spin. For each face the learned potential PET-MAD proposed structures, from a basin-hopping search of the registry and the outermost atoms' places, at one orientation of the electrode. Where it found several low ones, they were ranked by three DFT steps each, in a film of 6 cation planes whose middle was held as in the bulk. The whole stack's atoms and its third cell vector were then relaxed in r²SCAN+rVV10, with PET-MAD proposing the steps. Every other method is a single point on that structure. A barrier is the distance from the Fermi level to the film's band edge, extrapolated to its outermost cations along the straight line of the electrostatic potential at its middle's atoms, whose slope is the field. In a polar (001) fluorite that line is fitted with a tail from each face, which falls to 31% a plane, so its field is the one that the middle would have without the faces' distortions. r²SCAN+rVV10's edges are those of a crystal that repeats the film's middle, on a Γ-centred mesh and without spin–orbit coupling. Each other method's edges are those, moved by its difference from r²SCAN+rVV10 in the bulk. r²SCAN+rVV10, PBEsol, LDA and RPBE, whose gaps are too small, are each self-consistent in the whole stack. The values with HSE06's edges keep r²SCAN+rVV10's potential and Fermi level in the stack. The polarisation is the Berry phase of the crystal that repeats the middle, and the displacement field adds the electrons' response to the film's field, by PBEsol's optical permittivity. A layer's offset is null where it lacks a fifth or more of the bulk's anions. A contact is a pair within 1.2 times the sum of its covalent radii, and isn't a bond where anions lie between two metals.", "known_errors": "These ideal interfaces miss our marks against measured ones, which are rough, oxidised and full of defects. Our 52 barriers with HSE06's edges are a mean of 0.6 eV (28%) off, counting three that we couldn't calculate as wholly wrong, and their changes between electrodes 0.47 eV (94%), with 71% of signs right. In GaN the Fermi level always came out too near the valence band, by up to 1.2 eV. In our own tests, HSE06 in the whole stack differed from its edges alone by a mean of 0.15 eV, and by up to 0.7 (25%). An electrode twice as thick moved two stacks' barriers by up to 0.07 eV (3%), and Quantum ESPRESSO matched VASP's PBEsol barriers to a mean of 0.01 eV (under 1%). These energies have no measured values to be checked against. Faces of nearly the same energy can have very different barriers, and the search can miss a lower one. Between HfO₂, Hf₀.₅Zr₀.₅O₂ and ZrO₂ on one electrode, beyond the usual shift between those films, 30% of the barriers differed by over 0.25 eV (14% of their mean), and the worst by 2.5 eV, which can reverse the change on switching. So such a difference may come from the face that was found, and not from the film or electrode.", "numerical_checks": "The relaxation took 4 DFT points, and left a largest force of 0.020 eV/Å. A finer k-mesh moves PBEsol's barriers by up to 0.004 eV (0.1% of its gap), and the voltage across the film from -0.004 to -0.004 V.", "the_film's_bulk": {"lattice": "held at the film's in the plane", "atoms_in_its_cell": 12, "that_cell's_r²SCAN+rVV10_edges_A": [5.245, 5.035, 5.249], "angles_deg": [98.6, 90.1, 90.0], "gaps_eV": {"r²SCAN+rVV10": 4.38, "PBEsol": 3.82, "LDA": 3.76, "RPBE": 3.95, "TASK": 5.17, "HSE06": 5.48}, "the_polar_phase's_r²SCAN+rVV10_polarisation_across_the_film_uC_per_cm2": 54.7, "its_PBEsol_optical_permittivity": 5.22}, "the_electrodes": {"crystal": "fcc Ni", "face": "Ni(001)", "r²SCAN+rVV10_bulk_a_b_c_A": [3.469, 3.469, 3.469], "principal_strains_to_fit_the_film_percent": [0.8, -3.2], "atomic_planes": 6, "atoms_in_its_first_plane": {"Ni": 9}}, "against_the_polar_film": {"about": "Both capacitors have the same atoms and the polar bulk's lattice in the plane, and each has its own lowest interfaces.", "this_film": "It stays monoclinic.", "the_polar_film": "It stays polar, with 108% of the bulk's polarisation across its middle.", "energy_over_the_polar_capacitor_meV_per_formula_unit": {"r²SCAN+rVV10": -43.0, "PBEsol": -65.0, "LDA": -52.0, "RPBE": -114.0, "the_methods_agree_in_sign": "yes", "PBEsol_on_a_finer_k-mesh": -65.0}, "the_same_for_the_bulk_crystals_in_that_plane_meV_per_formula_unit": {"r²SCAN+rVV10": -34.0, "PBEsol": -49.0, "LDA": -41.0, "RPBE": -74.0}, "what_the_two_interfaces_and_the_field_add_to_that_difference_J_per_m2": {"r²SCAN+rVV10": -0.08, "PBEsol": -0.16, "LDA": -0.11, "RPBE": -0.39}}, "the_film": {"outcome": "It stays monoclinic.", "between_the_outermost_cation_planes_A": 18.28, "barriers_at_the_bottom_and_top_eV": {"HSE06's edges on r²SCAN+rVV10's line-up": {"for_electrons": [1.62, 1.61], "for_holes": [3.85, 3.85]}, "r²SCAN+rVV10": {"for_electrons": [1.22, 1.22], "for_holes": [3.13, 3.13]}, "PBEsol": {"for_electrons": [1.06, 1.06], "for_holes": [2.73, 2.74]}, "LDA": {"for_electrons": [1.03, 1.02], "for_holes": [2.72, 2.72]}, "RPBE": {"for_electrons": [1.13, 1.12], "for_holes": [2.8, 2.81]}, "PBEsol_on_a_finer_k-mesh": {"for_electrons": [1.07, 1.06], "for_holes": [2.73, 2.73]}}, "upward_field_in_the_film_MV_per_cm": {"r²SCAN+rVV10": 0.0, "PBEsol": 0.0, "LDA": 0.0, "RPBE": 0.0}, "r²SCAN+rVV10_in_the_middle": {"upward_polarisation_of_its_structure_at_no_field_uC_per_cm2": 0.0, "upward_displacement_field_uC_per_cm2": 0.0, "strain_across_the_film_percent": 0.3}, "r²SCAN+rVV10_cation_planes_from_the_bottom": {"height_A": [0.0, 2.62, 5.23, 7.84, 10.44, 13.05, 15.66, 18.28], "cations'_offset_above_their_layer's_anions_A": [null, 0.01, 0.0, 0.0, 0.0, 0.0, -0.01, null], "that_offset_in_the_bulk_A": [0.0, 0.0, 0.0, 0.0, 0.0, 0.0, 0.0, 0.0], "states_at_the_Fermi_level_per_eV_and_cation": [0.057, 0.002, 0.00016, 7.6e-06, 7.6e-06, 0.00016, 0.002, 0.057], "cations'_mean_Bader_charge_e": [2.5, 2.66, 2.66, 2.66, 2.66, 2.66, 2.66, 2.5]}, "r²SCAN+rVV10_interfaces": {"bottom": {"outermost_cations_to_the_electrode's_first_plane_A": 2.58, "that_plane's_buckling_A": 0.38, "outermost_non-metals'_heights_beyond_those_cations_A": {"O": [0.51, 0.53, 1.05, 1.12]}, "contacts_from_the_film_to_the_electrode": [{"pair": "O–Ni", "per_nm2": 11.4, "shortest_and_mean_A": [1.93, 1.97]}, {"pair": "Hf–Ni", "per_nm2": 17.0, "shortest_and_mean_A": [2.6, 3.15]}, {"pair": "Zr–Ni", "per_nm2": 13.3, "shortest_and_mean_A": [2.81, 3.22]}], "Bader_charge_of_the_electrode's_nearer_half_e_per_nm2": 0.6, "outermost_non-metals'_mean_Bader_charges_e": {"O": -1.25}, "mean_moment_in_the_electrode's_first_plane_muB": 0.7, "search": "PET-MAD relaxed 192 structures, and DFT tried 4. In J/m² over the chosen one they had 0.00, 0.09, 0.10, 0.14 in r²SCAN+rVV10, roughly, and 0.00, 0.12, 0.13, 0.17 on PET-MAD."}, "top": {"outermost_cations_to_the_electrode's_first_plane_A": 2.58, "that_plane's_buckling_A": 0.38, "outermost_non-metals'_heights_beyond_those_cations_A": {"O": [0.51, 0.52, 1.05, 1.12]}, "contacts_from_the_film_to_the_electrode": [{"pair": "O–Ni", "per_nm2": 11.4, "shortest_and_mean_A": [1.93, 1.97]}, {"pair": "Hf–Ni", "per_nm2": 17.0, "shortest_and_mean_A": [2.6, 3.16]}, {"pair": "Zr–Ni", "per_nm2": 13.3, "shortest_and_mean_A": [2.81, 3.22]}], "Bader_charge_of_the_electrode's_nearer_half_e_per_nm2": 0.6, "outermost_non-metals'_mean_Bader_charges_e": {"O": -1.25}, "mean_moment_in_the_electrode's_first_plane_muB": 0.7, "search": "PET-MAD relaxed 192 structures, and DFT tried 4. In J/m² over the chosen one they had 0.00, 0.14, 0.20, 0.21 in r²SCAN+rVV10, roughly, and 0.00, 0.17, 0.24, 0.29 on PET-MAD."}}, "r²SCAN+rVV10_structure": {"formula": "O64Zr16Hf16Ni54", "cell_A": [[5.247, 5.035, 0.0], [-5.244, 5.035, 0.0], [-3.14, -1.644, 32.238]], "only_these_atoms_are_printed": "those from 0.7 Å inside the outermost cations' planes to 3.7 Å outside", "atoms_x_y_z_A": "Ni 0.71 4.09 -2.75; Ni -2.83 4.08 -2.69; Ni -1.05 5.70 -2.66; Ni 0.61 0.66 -2.65; Ni 2.43 2.36 -2.64; Ni 0.67 7.41 -2.53; Ni 2.51 5.70 -2.49; Ni 4.15 4.02 -2.41; Ni -1.04 2.49 -2.37; O -3.69 6.48 -1.12; O 1.44 6.40 -1.05; O -0.82 8.57 -0.53; O -0.77 3.17 -0.51; Hf 0.16 5.00 -0.21; Hf -5.01 5.22 -0.12; Zr -2.37 7.44 0.13; Zr 2.76 7.39 0.19; O -3.54 4.03 0.51; O 1.71 4.00 0.53; O -1.74 5.82 17.75; O 3.52 5.79 17.77; Zr 2.46 7.47 18.09; Zr 2.36 2.39 18.15; Hf -0.26 9.64 18.40; Hf -0.19 4.81 18.49; O 0.75 6.64 18.79; O 0.80 1.26 18.81; O -1.47 3.42 19.33; O -1.57 8.38 19.40; Ni 1.02 7.32 20.66; Ni -4.16 5.81 20.69; Ni -2.54 4.12 20.77; Ni -0.70 2.41 20.81; Ni -2.44 7.47 20.92; Ni -0.63 9.16 20.93; Ni 1.03 4.12 20.95; Ni 2.80 5.73 20.97; Ni -0.73 5.73 21.03"}}, "run_times": ["r²SCAN+rVV10 relaxation of the film's bulk crystal in VASP, 2 runs (12 atoms): 974 to 2,274 s each on 32 vCPUs (AMD EPYC).", "r²SCAN+rVV10, PBEsol, LDA, RPBE, TASK band edges of the film's bulk crystal in VASP, 2 runs (12 atoms): 110 to 133 s each on 32 vCPUs (AMD EPYC).", "HSE06 band edges of the film's bulk crystal in VASP, 2 runs (12 atoms): 2,856 to 3,068 s each on 32 vCPUs (AMD EPYC).", "r²SCAN+rVV10 Berry phases and PBEsol optical permittivity of the film's bulk crystal in VASP (12 atoms): 1,084 s on 32 vCPUs (AMD EPYC).", "r²SCAN+rVV10 relaxation of an electrode's bulk crystal in VASP (4 atoms): 412 s on 16 vCPUs (AMD EPYC).", "search for an interface's structure with the learned potential PET-MAD, 4 runs (102 atoms): 517 to 736 s each on 32 vCPUs (AMD EPYC, Intel Xeon).", "first relaxation of a capacitor with the learned potential PET-MAD, 16 runs (126 to 150 atoms): 13 to 22 s each on 8 vCPUs (AMD EPYC, Intel Xeon).", "r²SCAN+rVV10 relaxation of a capacitor in VASP, with steps from PET-MAD, 16 runs (126 to 150 atoms): 5,775 to 17,736 s each on 32 vCPUs (AMD EPYC, Intel Xeon).", "r²SCAN+rVV10 single point of a capacitor in VASP, with Bader charges by critic2, 2 runs (150 atoms): 5,646 to 5,982 s each on 32 vCPUs (AMD EPYC, Intel Xeon).", "PBEsol, LDA, RPBE single points of a capacitor in VASP, 2 runs (150 atoms): 8,186 to 10,095 s each on 32 vCPUs (AMD EPYC).", "PBEsol single point of a capacitor in VASP, 2 runs (150 atoms): 6,606 to 8,596 s each on 32 vCPUs (AMD EPYC).", "single points of a capacitor in VASP, with no result, 2 runs: 5,028 to 6,693 s each on 32 vCPUs (AMD EPYC, Intel Xeon).", "r²SCAN+rVV10 band edges and Berry phase of a crystal that repeats the film's middle in VASP, 2 runs (12 atoms): 114 to 148 s each on 32 vCPUs (AMD EPYC)."]}